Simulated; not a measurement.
{"series": "Paramagnetic Hg on a site of a group-IV crystal, at the charge 0, with S = 1", "what_changes": "the host or the site, and with them perhaps the atom that holds the spin", "about": "These values are gathered from the members' own records, and the series may have further members that aren't given here. A pair of members is compared in the methods that have both. The methods disagree on it if two put it in opposite orders, each by more than any stated margin, and it's otherwise too close to tell if one is within that margin. Signs are counted likewise. A percentage is null where the mean size is within the margin. Agreement between methods doesn't show that they're right.", "quantities": [{"quantity": "the isotropic hyperfine coupling of ¹⁹⁹Hg, in MHz", "methods_and_checks": ["These are calculated by DFT in VASP, in HSE06, a dielectric-dependent PBE0, r²SCAN and PBEsol, all at HSE06's static structure, with no spin–orbit coupling. Even in the hybrids, a small isotropic part can be off by tens of per cent or more for that reason, as each record's tests on radicals show. Each cell has one k-point. For the same spin density a coupling goes as 1/S. Against measured couplings, HSE06's median error in size was 7% for nuclei other than transition-metal guests' own, which passed our check, and 39% for those, which missed it: d³ and d⁵ ions were too small, and the d⁷ and d⁸ ions of Co, Ni and Cu too large."], "members": [{"member": "Hg_C(0) in diamond", "note": "another state is close. The a of Hg is rough here, as it leaves out the core's polarisation. VASP's term for that is 36% of it in PBEsol.", "HSE06": -965.0, "DD-PBE0": -803.0, "r²SCAN": -982.0}, {"member": "Hg_Ge(0) in germanium", "note": "another state is close; its one k-point may be rough; its spin is spread widely. The a of Hg is rough here, as it leaves out the core's polarisation. VASP's term for that is 13% of it in PBEsol.", "HSE06": -360.0, "DD-PBE0": -185.0, "r²SCAN": -343.0}, {"member": "Hg_Si(0) in 4H-SiC", "note": "on the hexagonal site of Si; averaged over more symmetry than its spin has in this cell", "HSE06": -976.0, "DD-PBE0": -775.0, "r²SCAN": -895.0, "PBEsol": -335.0}, {"member": "Hg_Si(0) in SiGe, ordered as zinc blende (the real alloy is random)", "note": "another state is close. In PBEsol this coupling differs between the one k-point and a mesh by 14% of the larger. The a of Hg is rough here, as it leaves out the core's polarisation. VASP's term for that is 12% of it in PBEsol.", "HSE06": -441.0, "DD-PBE0": -258.0, "r²SCAN": -426.0}]}, {"quantity": "the net spin in the space that is nearer to the guest than to any other atom, in electrons", "methods_and_checks": ["These are calculated by DFT in VASP, in HSE06, a dielectric-dependent PBE0, r²SCAN and PBEsol, all at HSE06's static structure, with no spin–orbit coupling. Even in the hybrids, a small isotropic part can be off by tens of per cent or more for that reason, as each record's tests on radicals show. Each cell has one k-point. For the same spin density a coupling goes as 1/S. Against measured couplings, HSE06's median error in size was 7% for nuclei other than transition-metal guests' own, which passed our check, and 39% for those, which missed it: d³ and d⁵ ions were too small, and the d⁷ and d⁸ ions of Co, Ni and Cu too large."], "members": [{"member": "Hg_C(0) in diamond", "note": "another state is close", "HSE06": 0.285, "DD-PBE0": 0.288, "r²SCAN": 0.274, "PBEsol": 0.29}, {"member": "Hg_Ge(0) in germanium", "note": "another state is close; its one k-point may be rough; its spin is spread widely", "HSE06": 0.196, "DD-PBE0": 0.157, "r²SCAN": 0.171, "PBEsol": 0.135}, {"member": "Hg_Si(0) in 4H-SiC", "note": "on the hexagonal site of Si; averaged over more symmetry than its spin has in this cell", "HSE06": 0.208, "DD-PBE0": 0.21, "r²SCAN": 0.202, "PBEsol": 0.205}, {"member": "Hg_Si(0) in SiGe, ordered as zinc blende (the real alloy is random)", "note": "another state is close", "HSE06": 0.236, "DD-PBE0": 0.203, "r²SCAN": 0.205, "PBEsol": 0.172}], "agreement": {"margin": 0.02, "all methods": {"on_each_member's_sign": {"agree": 4, "disagree": 0}, "on_each_pair's_order": {"agree": 4, "disagree": 1, "too_close_to_tell": 1}}, "DD-PBE0 against HSE06": {"on_each_member's_sign": {"agree": 4, "disagree": 0}, "on_each_pair's_order": {"agree": 4, "disagree": 0, "too_close_to_tell": 2}, "mean_difference": -0.0167, "mean_absolute_difference_as_percent_of_the_mean_size": 8.3, "mean_absolute_difference_in_changes_between_members_as_percent_of_their_mean_size": 54.6}, "r²SCAN against HSE06": {"on_each_member's_sign": {"agree": 4, "disagree": 0}, "on_each_pair's_order": {"agree": 4, "disagree": 0, "too_close_to_tell": 2}, "mean_difference": -0.0182, "mean_absolute_difference_as_percent_of_the_mean_size": 7.9, "mean_absolute_difference_in_changes_between_members_as_percent_of_their_mean_size": 30.2}, "PBEsol against HSE06": {"on_each_member's_sign": {"agree": 4, "disagree": 0}, "on_each_pair's_order": {"agree": 4, "disagree": 1, "too_close_to_tell": 1}, "mean_difference": -0.0307, "mean_absolute_difference_as_percent_of_the_mean_size": 14.4, "mean_absolute_difference_in_changes_between_members_as_percent_of_their_mean_size": 89.8}}}]}